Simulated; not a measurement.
{"title": "Bi dissolved in NbO-type WN", "series": ["Bi in conducting nitrides, between the sites", "Bi in conducting nitrides, on a metal's site", "Bi in conducting nitrides, on a non-metal's site", "Guests in NbO-type WN, between the sites", "Guests in NbO-type WN, on the N site", "Guests in NbO-type WN, on the W site"], "method": "Plane-wave PAW DFT in our DFT code, in a neutral periodic cell of the ideal crystal, of fixed size, at 0 K, with no zero-point energy or spin–orbit coupling. The learned potentials PET-MAD-S 1.6 and PET-OMat-S 1.0 proposed starting structures, and give none of the values. r²SCAN relaxed them with quicker settings: a 2×2×2 k-mesh, a smearing of 0.2 eV, coarser grids, larger cores for a host's late metals, and plane waves that fade out around 390 eV. r²SCAN's energies are single points at those structures, on a 6×6×6 mesh (interpolated from a coarser one) with that cutoff at 510 eV and a search for lower electronic and magnetic states, and are extrapolated from a smearing of 0.1 eV to none. PBEsol, RPBE and optB86b-vdW gave single points on the coarse mesh, with spin only where r²SCAN has moments and with those structures stretched to each one's own lattice, and take r²SCAN's correction for the mesh.", "definitions": "A solution energy is that of putting one guest atom in the crystal, and is positive where that costs energy. The guest comes from rhombohedral Bi. A removed host atom goes to a reservoir at either of two limits. Each is where the host meets that pure element (body-centred cubic W; N₂ gas) or, if that comes first, where the other element's vacancies cost nothing. Each method has its own limits, which are named as in r²SCAN. These are outer bounds, which ignore antisites, the host's other compounds and any that the guest would form. A relaxation volume is by how much the defect would swell a free crystal, from the cell's pressure. The strain energy is roughly what that swelling would take off the solution energy, and hasn't been taken off. A route's highest saddle includes the making of any vacancy, and so is its activation energy in equilibrium, along its easiest direction. Routes and sites that aren't listed aren't compared, and may be lower.", "known_errors": "These solution energies haven't been checked against measurements. Interstitials' barriers in compounds haven't been checked against measurements. In tests, a final mesh 1.6 times as dense moved 9 solution energies by 0.03 eV on average (0.9% of their size, and 0.06 eV at most). Cells of twice the size moved 15 solution energies by 0.05 eV on average (1.4% of their size, and 0.19 eV at most). VASP in our DFT code's place moved 9 solution energies by 0.01 eV on average (0.3% of their size, and 0.03 eV at most).", "doubts": ["Some of these results are doubtful; see the notes after them."], "host": {"name": "NbO-type WN", "structure": "NbO type, which is rock salt with ordered vacancies on a quarter of both sites", "space_group": "Pm-3m (221)", "r²SCAN lattice constants, Å": [4.101, 4.101, 4.101], "r²SCAN bulk modulus, GPa": 371, "supercell": "96 sites, at least 11.6 Å from their images", "formation energy, eV per atom": {"r²SCAN": -0.48, "PBEsol": -0.55, "RPBE": -0.24, "optB86b-vdW": -0.54}, "r²SCAN mean Bader charges, e": {"W": 1.51, "N": -1.51}, "r²SCAN chemical potentials, in eV from the pure elements'": {"W-rich": {"W": 0.0, "N": -0.96}, "N-rich": {"W": -0.96, "N": 0.0}}}, "sites": {"on the W site": {"solution energy, eV": {"against pure W": {"r²SCAN": 6.62, "PBEsol": 6.33, "RPBE": 6.21, "optB86b-vdW": 6.28}, "W-rich": {"r²SCAN": 6.62, "PBEsol": 6.33, "RPBE": 6.21, "optB86b-vdW": 6.28}, "N-rich": {"r²SCAN": 5.66, "PBEsol": 5.24, "RPBE": 5.74, "optB86b-vdW": 5.2}}, "agreement": "r²SCAN, PBEsol, RPBE and optB86b-vdW put its value against pure W from 6.21 to 6.62 eV, a spread of 6% of r²SCAN's value.", "in r²SCAN": {"guest's nearest atoms' distances, Å": {"N": [2.26, 2.27, 2.27, 2.27], "W": [2.94, 2.94, 2.94, 2.94, 2.94, 2.94, 2.94, 2.94]}, "guest's Bader charge, e": 1.11, "guest's Bader volume, Å³": 15.6, "guest's moment, μB": 0.0, "relaxation volume, Å³": 10.1, "those distances in the perfect crystal, Å": {"N": [2.05, 2.05, 2.05, 2.05]}, "guest's distance from the site, Å": 0.0, "largest move of a host atom, Å": 0.22, "strain energy of the fixed cell, eV": 0.11, "atoms around the guest (x y z from it, Å)": "N 0.00 0.00 2.26; N 2.27 0.00 0.00; N -2.27 0.00 0.00; N 0.00 0.00 -2.27; W 2.11 -2.04 0.00; W -2.12 -2.04 0.00; W -2.12 2.04 0.00; W 2.11 2.04 0.00; W 0.00 2.05 -2.11; W 0.00 -2.05 -2.11; W 0.00 2.05 2.11; W 0.00 -2.05 2.11"}}, "on the N site": {"solution energy, eV": {"against pure N": {"r²SCAN": 9.84, "PBEsol": 9.33, "RPBE": 8.91, "optB86b-vdW": 9.43}, "W-rich": {"r²SCAN": 8.88, "PBEsol": 8.24, "RPBE": 8.44, "optB86b-vdW": 8.35}, "N-rich": {"r²SCAN": 9.84, "PBEsol": 9.33, "RPBE": 8.91, "optB86b-vdW": 9.43}}, "agreement": "r²SCAN, PBEsol, RPBE and optB86b-vdW put its value against pure N from 8.91 to 9.84 eV, a spread of 9% of r²SCAN's value.", "in r²SCAN": {"guest's nearest atoms' distances, Å": {"N": [2.24, 2.24, 2.24, 2.24, 2.6], "W": [2.76, 2.76, 2.76, 2.76]}, "guest's Bader charge, e": 0.95, "guest's Bader volume, Å³": 15.6, "guest's moment, μB": 0.0, "relaxation volume, Å³": 18.8, "those distances in the perfect crystal, Å": {"W": [2.05, 2.05, 2.05, 2.05]}, "guest's distance from the site, Å": 1.43, "largest move of a host atom, Å": 0.26, "strain energy of the fixed cell, eV": 0.37, "atoms around the guest (x y z from it, Å)": "N 0.00 2.15 -0.65; N 2.15 0.00 -0.65; N -2.15 0.00 -0.65; N 0.00 -2.15 -0.65; N 0.00 0.00 -2.60; W 0.00 2.28 1.55; W 2.28 0.00 1.55; W -2.28 0.00 1.55; W 0.00 -2.28 1.55; W 2.14 2.14 -0.61; W -2.15 2.14 -0.61; W 2.14 -2.15 -0.61; W -2.15 -2.15 -0.61; W 2.09 0.00 -2.72; W 0.00 2.09 -2.72; W 0.00 -2.09 -2.72; W -2.09 0.00 -2.72"}}, "added, as an interstitial": {"solution energy, eV": {"r²SCAN": 7.33, "PBEsol": 6.59, "RPBE": 7.0, "optB86b-vdW": 6.69}, "agreement": "r²SCAN, PBEsol, RPBE and optB86b-vdW put it from 6.59 to 7.33 eV, a spread of 10% of r²SCAN's value.", "in r²SCAN": {"form": "The guest is on a site of W, 0.09 Å from its centre. An atom of W (3.3 Å from the guest) lies off the sites, 2.11 Å from an atom of N.", "guest's nearest atoms' distances, Å": {"N": [2.21, 2.22, 2.31, 2.32]}, "guest's Bader charge, e": 1.11, "guest's Bader volume, Å³": 15.6, "guest's moment, μB": 0.0, "relaxation volume, Å³": 19.0, "atoms around the guest (x y z from it, Å)": "N 0.00 0.10 -2.21; N 0.00 -2.21 0.10; N 0.00 2.30 0.17; N 0.00 0.20 2.32; W -2.02 -2.05 0.06; W 2.02 -2.05 0.06; W -2.04 0.06 -2.04; W 2.04 0.06 -2.04; W -2.11 0.00 2.17; W 2.12 0.00 2.17; W -2.12 2.17 0.02; W 2.12 2.17 0.02; W 0.00 2.34 2.31; N -2.04 -2.00 -1.99; N 2.04 -2.00 -1.99", "strain energy of the fixed cell, eV": 0.38}}}, "compared": {"W-rich": {"lowest of these sites": {"r²SCAN": "W site", "PBEsol": "W site", "RPBE": "W site", "optB86b-vdW": "W site"}, "each route's highest saddle over the guest on its lowest site, eV": {"as an interstitial": {"r²SCAN": 4.93, "PBEsol": 4.59, "RPBE": 4.93, "optB86b-vdW": 4.61}}}, "N-rich": {"lowest of these sites": {"r²SCAN": "W site", "PBEsol": "W site", "RPBE": "W site", "optB86b-vdW": "W site"}, "each route's highest saddle over the guest on its lowest site, eV": {"as an interstitial": {"r²SCAN": 5.88, "PBEsol": 5.68, "RPBE": 5.4, "optB86b-vdW": 5.7}}}}, "notes_on_the_results": {"doubts": ["The route as an interstitial has doubts, which its own record lists."]}, "run_times": ["r²SCAN relaxation of the perfect supercell, in our DFT code (96 atoms): 46 s on 16 vCPUs (AMD EPYC).", "r²SCAN single points at the full cutoff, on the fine mesh with a search for lower electronic states, and on the coarse mesh, in our DFT code (96 atoms): 579 s on 16 vCPUs (AMD EPYC).", "single points in PBEsol, RPBE, optB86b-vdW, in our DFT code (96 atoms): 85 s on 8 vCPUs (AMD EPYC).", "relaxations of a reference crystal or molecule in each functional, in our DFT code, 8 runs (1 to 6 atoms): 8 to 62 s each on 8 vCPUs (AMD EPYC).", "a search for single sites' forms with the learned potential PET-OMat-S 1.0, which only proposes structures, 2 runs (96 atoms): 61 to 82 s each on 4 vCPUs (AMD EPYC).", "r²SCAN relaxations of one site, in our DFT code, 2 runs (96 atoms): 50 to 176 s each on 8 vCPUs (AMD EPYC 9755).", "r²SCAN single points at the full cutoff, on the fine mesh with a search for lower electronic states, and on the coarse mesh, in our DFT code, 9 runs (96 to 97 atoms): 34 to 44 s each on one H100.", "single points in PBEsol, RPBE, optB86b-vdW, in our DFT code, 3 runs (96 to 97 atoms): 11 to 33 s each on one H100.", "a search for forms and paths with the learned potential PET-OMat-S 1.0, which only proposes structures, 2 runs (97 atoms): 1,313 to 1,465 s each on 8 vCPUs (AMD EPYC).", "a stretch of the search for the lowest path, which is many r²SCAN relaxations and elastic bands, in our DFT code, 2 runs (97 atoms): 138 to 1,049 s each on one H100.", "a search for forms and paths with the learned potential PET-MAD-S 1.6, which only proposes structures (97 atoms): 5,144 s on 8 vCPUs (AMD EPYC)."]}